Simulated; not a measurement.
{"formula": "FrSeO2F", "space_group": "P2_1/m", "property": "band gap", "method": {"name": "HSE06, without phonons or spin–orbit coupling, but for the values that name the coupling", "program": "dft", "known_error": "In our tests on crystals other than halides to which it gave 4 to 6 eV, HSE06 missed 14 measured band gaps by 0.4 eV on average, nearly always too narrow, and 28 edges of absorption by as much, either way."}, "notes": ["The change that spin–orbit coupling makes to the gap is from HSE06 made self-consistent with it.", "Coordinates of k are in the reciprocal axes of the conventional cell.", "The remaining notes are on the crystal's structure and ground state.", "Nearly all the compounds of Fr from which the hull is built are copies of like elements' compounds, so a missing competing phase is likelier than usual."], "structure": {"cell": {"a": 4.92, "b": 6.609, "c": 7.757, "beta": 106.43}, "sites": [["Fr", "2e", 0.1678, 0.25, 0.319], ["Se", "2e", 0.4265, 0.25, 0.8581], ["O", "4f", 0.3507, 0.0496, 0.7285], ["F", "2e", 0.822, 0.25, 0.8951]], "relaxed_in": "r²SCAN", "starting_structure": "a guess, made by putting other elements into another crystal's structure, with its cell estimated from like compounds, by learned potentials and a fit to DFT's volumes"}, "values": {"band_gap_eV": 5.06, "gap_type": "direct", "valence_top_at": "zone-boundary point k = (0.5, 0, −0.5)", "conduction_bottom_at": "zone-boundary point k = (0.5, 0, −0.5)", "least_direct_gap_eV": 5.06, "band_gap_with_spin_orbit_eV": 5.02, "least_direct_gap_with_spin_orbit_eV": 5.02}, "ground_state": {"method": "r²SCAN", "program": "dft", "energy_above_hull_meV_per_atom": 0, "band_gap_eV": 4.02, "band_gap_with_spin_orbit_eV": 4.0, "magnetic_order": "none"}, "notes_on_the_results": {"notes": ["The conduction bands are as low at the zone-boundary point k = (0.5, 0, 0), to within 0.01 eV."]}, "run_times": {"this_property": ["HSE06 single point with band energies, 2 runs (10 atoms): 14 s (20 k-points, bands at 2 k-points) and 16 s (24 k-points, bands at 5 k-points) on 16 vCPUs (Intel Xeon).", "HSE06+SOC single point with band energies (10 atoms, 20 k-points, bands at 2 k-points): 8.7 min on 32 vCPUs (Intel Xeon).", "Together these used 4.8 vCPU-hours."]}}